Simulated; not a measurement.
{"series": "Adsorption of aromatic rings on bare Cu₂O(111)", "what_changes": "the ring", "about": "These values are gathered from the members' own records, and the series may have further members that aren't given here. A pair of members is compared in the methods that have both. The methods disagree on it if two put it in opposite orders, each by more than any stated margin, and it's otherwise too close to tell if one is within that margin. Signs are counted likewise. A percentage is null where the mean size is within the margin. Agreement between methods doesn't show that they're right.", "quantities": [{"quantity": "adsorption energy, in eV", "methods_and_checks": ["Plane-wave PAW DFT, with one adsorbate in a periodic slab's cell. A learned potential proposed the poses, r²SCAN+rVV10 relaxed the best, and the other functionals took its lowest structure, which they relaxed again on metals and left as it was elsewhere, so another form may be lower in them. Each value is for the lowest structure found in which the adsorbate stays whole, counted from the clean slab and the free adsorbate, and is negative for binding. A member that reacted in every start, or in effect in its lowest structure, is missing. Reactions weren't searched for and no barrier was calculated, so a member with no remark on a lower product may be only metastable too. Members can also differ in their cell, as each one's coverage shows, and unlike surfaces in their slab's thickness and in how fully they're ended."], "members": [{"member": "C6H6", "note": "0.8 per nm²; C bonded to the surface's Cu at 2.12 Å; counted from another form of the clean slab, 0.12 eV below its first in r²SCAN+rVV10", "r²SCAN+rVV10": -1.22, "rev-vdW-DF2": -0.94, "RPBE-D3": -1.18, "HSE06-D3": -1.26, "ωB97M-V": -1.21}, {"member": "pyridine", "note": "0.8 per nm²; N bonded to the surface's Cu at 1.88 Å; counted from another form of the clean slab, 0.11 eV below its first in r²SCAN+rVV10", "r²SCAN+rVV10": -1.82, "rev-vdW-DF2": -1.67, "RPBE-D3": -1.78, "HSE06-D3": -1.92, "ωB97M-V": -1.92}, {"member": "pyrrole", "note": "0.8 per nm²; C bonded to the surface's Cu at 2.10 Å, hydrogen-bonded; counted from a metastable form of the clean slab", "r²SCAN+rVV10": -1.7, "rev-vdW-DF2": -1.51, "RPBE-D3": -1.65, "HSE06-D3": -1.72, "ωB97M-V": -1.76}, {"member": "thiophene", "note": "0.8 per nm²; C bonded to the surface's Cu at 2.07 Å; counted from another form of the clean slab, 0.11 eV below its first in r²SCAN+rVV10; its class is unchecked against measurements", "r²SCAN+rVV10": -1.39, "rev-vdW-DF2": -1.15, "RPBE-D3": -1.44, "HSE06-D3": -1.48, "ωB97M-V": -1.43}, {"member": "imidazole", "note": "0.8 per nm²; N bonded to the surface's Cu at 1.86 Å; counted from another form of the clean slab, 0.11 eV below its first in r²SCAN+rVV10", "r²SCAN+rVV10": -1.93, "rev-vdW-DF2": -1.78, "RPBE-D3": -1.8, "HSE06-D3": -2.03, "ωB97M-V": -2.1}, {"member": "triazole", "note": "0.8 per nm²; N bonded to the surface's Cu at 1.86 Å, hydrogen-bonded; counted from another form of the clean slab, 0.12 eV below its first in r²SCAN+rVV10", "r²SCAN+rVV10": -1.94, "rev-vdW-DF2": -1.79, "RPBE-D3": -1.84, "HSE06-D3": -2.06, "ωB97M-V": -2.09}, {"member": "benzotriazole", "note": "0.8 per nm²; N bonded to the surface's Cu at 1.85 Å, hydrogen-bonded; counted from another form of the clean slab, 0.12 eV below its first in r²SCAN+rVV10", "r²SCAN+rVV10": -1.91, "rev-vdW-DF2": -1.75, "RPBE-D3": -1.8, "HSE06-D3": -2.02, "ωB97M-V": -2.01}], "agreement": {"margin": 0.05, "all methods": {"on_each_member's_sign": {"agree": 7, "disagree": 0}, "on_each_pair's_order": {"agree": 16, "disagree": 0, "too_close_to_tell": 5}}, "rev-vdW-DF2 against r²SCAN+rVV10": {"on_each_member's_sign": {"agree": 7, "disagree": 0}, "on_each_pair's_order": {"agree": 18, "disagree": 0, "too_close_to_tell": 3}, "mean_difference": 0.189, "mean_absolute_difference_as_percent_of_the_mean_size": 11.1, "mean_absolute_difference_in_changes_between_members_as_percent_of_their_mean_size": 17.7}, "RPBE-D3 against r²SCAN+rVV10": {"on_each_member's_sign": {"agree": 7, "disagree": 0}, "on_each_pair's_order": {"agree": 16, "disagree": 0, "too_close_to_tell": 5}, "mean_difference": 0.06, "mean_absolute_difference_as_percent_of_the_mean_size": 4.4, "mean_absolute_difference_in_changes_between_members_as_percent_of_their_mean_size": 21.4}, "HSE06-D3 against r²SCAN+rVV10": {"on_each_member's_sign": {"agree": 7, "disagree": 0}, "on_each_pair's_order": {"agree": 18, "disagree": 0, "too_close_to_tell": 3}, "mean_difference": -0.0829, "mean_absolute_difference_as_percent_of_the_mean_size": 4.9, "mean_absolute_difference_in_changes_between_members_as_percent_of_their_mean_size": 13.0}, "ωB97M-V against r²SCAN+rVV10": {"on_each_member's_sign": {"agree": 7, "disagree": 0}, "on_each_pair's_order": {"agree": 18, "disagree": 0, "too_close_to_tell": 3}, "mean_difference": -0.0871, "mean_absolute_difference_as_percent_of_the_mean_size": 5.3, "mean_absolute_difference_in_changes_between_members_as_percent_of_their_mean_size": 23.2}}}]}